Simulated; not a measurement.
{"material": "P4/ncc Sr₃SiO₅(110) on Fm-3m Rb₂Se(111)", "family": "junctions of semiconductors and insulators", "design": {"substrate": "Rb2Se", "film": "Sr3SiO5", "fit": 1}, "method": "One abrupt interface between two stoichiometric slabs in vacuum, at 0 K, with the film strained to the substrate. Indices are on the axes of each space group's standard setting. Each crystal was relaxed beforehand in r²SCAN+rVV10 in VASP. The learned potential PET-MAD ranked its faces and endings, and with D3 chose the arrangement, and but for magnetic metals and some other magnets set the film's thinning and inner displacements and each slab's far face, which DFT holds as they are. r²SCAN+rVV10 in our DFT code (PAW, 480 eV, dipole correction) relaxed up to 6 Å on each side of the interface, and the same atoms of each slab alone, for up to three pairs of endings. The values are those of the pair with the highest work of separation less the cost of its two cuts, which is the potential's less what the bare slabs gain in DFT. Band edges are those of the unstrained bulk crystals in HSE06, plus any spin–orbit shift from r²SCAN in VASP, lined up by the atoms' potentials in each slab's middle, and followed to the interface along any field there.", "check_against_measurements": {"summary": "The valence offsets were compared with published measurements on 103 pairs, whatever face was measured, and the conduction offsets on 40, many of them derived from measured gaps. They were 0.91 and 0.93 eV off (root mean square). Half of the valence offsets were within 0.38 eV, but 19 missed by over 1 eV, and the worst by 3.9 eV. Sorted afterwards, those with a face that is said to be made neutral by a partly filled plane, or with a warning of a field, did no better than predicting no change, and those with a gap of over 6 eV were about 1.2 eV off. The work and the dipole are unchecked. About a fifth of the library was added after this comparison: most of its magnets, ordered alloys and semimetals, every crystal of over 24 atoms, and those with Pr, Nd or a noble gas.", "properties": {"valence offset": {"bar": "missed, with a mean error in a change of 0.92 eV, against a bar of 0.35 and 1.76 for predicting no change", "least_change_taken_as_resolved": "0.95 eV"}, "conduction offset": {"bar": "missed, with a mean error in a change of 0.70 eV, against a bar of 0.35 and 1.42 for predicting no change", "least_change_taken_as_resolved": "0.95 eV"}}}, "known_limit": "Our DFT code often warns that a k-mesh, which is shifted off Γ, lacks the crystal's symmetry. For 107 bulk crystals with that warning, the HSE06 gaps were within 0.1 eV of VASP's. Its effect on the slabs is untested.", "warnings": ["Only those faces of Sr₃SiO₅ that have small cells were tried, so it may have one of lower energy.", "Nothing tests how far the two crystals would react in time, or whether this interface could be grown. Other faces, endings or oxygen contents can give very different values."], "caution": "Some of these results are doubtful; see the notes after them.", "substrate": {"formula": "Rb2Se", "space_group": "Fm-3m", "lattice_lengths_A": [7.993, 7.993, 7.993], "face": "(111)", "cells_in_the_ending": 1, "outer_planes_before_relaxing": "Rb, Se at 1.2 Å, Rb at 2.3 Å", "on_the_relaxed_bare_face": "each element's outermost atom lies at a depth of 0.0 Å for Rb and 1.2 Å for Se", "hse06_gap_eV": 2.63, "r2scan_rvv10_gap_without_spin_orbit_coupling_eV": 2.12, "spin_orbit_coupling_included": true, "bare_ionisation_energy_eV": 3.39, "bare_electron_affinity_eV": 0.76}, "film": {"formula": "Sr3SiO5", "space_group": "P4/ncc", "lattice_lengths_A": [6.902, 6.902, 10.787], "face": "(110)", "cells_in_the_ending": 1, "outer_planes_before_relaxing": "Sr, Sr₂O₂ at 0.6 Å, Sr at 1.3 Å, O₄ at 1.8 Å (the cut goes through a plane of Sr₂, and leaves it partly filled, with Sr)", "on_the_relaxed_bare_face": "each element's outermost atom lies at a depth of 0.0 Å for Sr, 0.4 Å for O and 2.7 Å for Si", "note": "The lattice lengths are the unstrained crystal's, and the bare levels the strained film's.", "hse06_gap_eV": 5.61, "r2scan_rvv10_gap_without_spin_orbit_coupling_eV": 4.64, "spin_orbit_coupling_included": true, "bare_ionisation_energy_eV": 4.0, "bare_electron_affinity_eV": -1.61}, "fit": "1 cell of Sr₃SiO₅(110) on 4 of Rb₂Se(111), with [1-10] along [1-21], in 110.6 Å² and 192 atoms; the film is strained by +4.8% and +0.3% in the plane and −2.1% along its normal", "values": {"valence_offset_eV": -1.01, "conduction_offset_eV": 1.97, "work_of_separation_J_per_m2": 0.94, "shortest_distance_across_A": 2.66, "interface_dipole_eV": -0.4, "alignment": "straddling (type I), with the lower conduction edge in Rb₂Se and the higher valence edge in Rb₂Se"}, "standard_errors": {}, "definitions": {"valence_offset_eV": "The film's valence edge less the substrate's.", "conduction_offset_eV": "The film's conduction edge less the substrate's.", "work_of_separation_J_per_m2": "The energy to part the interface into two relaxed slabs, with the film still strained.", "shortest_distance_across_A": "The shortest distance between an atom of the substrate and one of the film.", "interface_dipole_eV": "How far joining raises the film's levels against the substrate's, from where a common vacuum level puts them."}, "search": ["the learned potential PET-MAD, with D3's dispersion, relaxed 32 placings of 2 pairs of endings, and has a work of separation of 0.96 J/m² for this one", "Rb₂Se ends, before relaxing and in one cell of its face, in Rb, Se at 1.2 Å, Rb at 2.3 Å", "Sr₃SiO₅ ends, before relaxing and in one cell of its face, in Sr, Sr₂O₂ at 0.6 Å, Sr at 1.3 Å, O₄ at 1.8 Å (the cut goes through a plane of Sr₂, and leaves it partly filled, with Sr)"], "other_endings": [], "bonding": "shortest distance across 2.66 Å (O–Rb, the film's atom first); contacts within 1.17 times their covalent radii and 0.7 Å of both atoms' shortest: O–Rb 11.7 per nm² at 2.66–3.30 Å, Sr–Se 3.6 per nm² at 2.97–3.07 Å, Si–Rb 1.8 per nm² at 3.43–3.49 Å, Sr–Rb 0.9 per nm² at 3.56 Å", "structure": {"cell_A": [[0.0, 9.789, 0.0], [-11.303, 0.0, 0.0], [0.0, 0.0, 50.4]], "symbols": "Rb Se Rb Rb Se Rb Rb Se Rb Rb Se Rb Rb Se Rb Rb Se Rb Rb Se Rb Rb Se Rb Rb Se Rb Rb Se Rb Rb Se Rb Rb Se Rb Rb Se Rb Rb Se Rb Rb Se Rb Rb Se Rb Sr Sr Sr O O Sr O O O O O O O O Sr Sr Sr Sr Si Si Si Si O O O O O O O O Sr Sr Sr Sr Sr Sr O O O O Sr Sr O O O O O O O O Sr Sr Sr Sr Si Si Si Si O O O O O O O O Sr Sr Sr Sr Sr Sr O O O O Sr Sr O O O O O O O O Sr Sr Sr Sr Si Si Si Si O O O O O O O O Sr Sr Sr Sr Sr Sr O O O O Sr Sr O O O O O O O O Sr Sr Sr Sr Si Si Si Si O O O O O O O O Sr Sr Sr O O Sr", "substrate_atoms": 48, "positions_from_the_learned_potential_A": [[-5.65, 3.27, 6.66], [-5.65, 0.01, 7.83], [-2.82, 1.64, 9.03], [-5.65, -0.0, 11.33], [-2.83, 1.63, 12.48], [-5.65, 3.26, 13.64], [-2.83, 1.63, 15.94], [-5.65, 3.26, 17.1], [-5.65, -0.0, 18.25], [-5.51, 3.24, 20.51], [-5.75, 0.03, 21.6], [-2.76, 1.35, 23.05], [-8.48, 8.16, 6.66], [-8.48, 4.9, 7.83], [-5.65, 6.53, 9.03], [-8.48, 4.89, 11.33], [-5.65, 6.53, 12.48], [-8.48, 8.16, 13.64], [-5.65, 6.53, 15.94], [-8.48, 8.16, 17.1], [-8.48, 4.89, 18.25], [-8.52, 8.2, 20.46], [-8.38, 4.59, 21.72], [-5.58, 3.98, 24.08], [-0.0, 3.27, 6.66], [-0.0, 0.01, 7.83], [-8.48, 1.64, 9.03], [0.0, 0.0, 11.33], [-8.48, 1.63, 12.48], [0.0, 3.26, 13.64], [-8.48, 1.63, 15.94], [0.0, 3.26, 17.1], [0.0, 0.0, 18.25], [-11.3, 3.33, 20.48], [-11.25, 0.15, 21.56], [-8.38, 1.4, 23.15], [-2.83, 8.16, 6.66], [-2.83, 4.9, 7.83], [-11.3, 6.53, 9.03], [-2.83, 4.89, 11.33], [0.0, 6.53, 12.48], [-2.83, 8.16, 13.64], [0.0, 6.53, 15.94], [-2.83, 8.16, 17.1], [-2.83, 4.89, 18.25], [-2.83, 8.05, 21.08], [-2.71, 4.74, 22.25], [-11.11, 3.78, 24.05], [-8.29, 1.71, 43.74], [-5.52, 4.46, 43.05], [-0.07, 4.28, 42.93], [-2.36, 3.73, 43.2], [-7.75, 3.76, 43.37], [-2.82, 1.64, 42.69], [-0.83, 6.46, 42.1], [-10.31, 1.95, 42.4], [-6.66, 0.95, 42.26], [-4.59, 6.47, 42.14], [-1.1, 0.48, 41.27], [-10.14, 5.19, 40.84], [-4.71, 2.73, 41.57], [-6.59, 7.76, 40.65], [-2.61, 8.26, 40.91], [-8.35, 9.38, 40.79], [-2.73, 4.8, 40.97], [-8.31, 3.56, 40.9], [-5.59, 1.42, 41.09], [-5.5, 6.58, 40.8], [-11.15, 6.49, 40.8], [-11.23, 1.62, 41.05], [-10.22, 7.8, 40.52], [-0.83, 2.96, 40.69], [-6.34, 5.16, 40.63], [-4.39, 0.34, 40.75], [-10.14, 1.27, 39.88], [-0.95, 6.29, 39.58], [-4.35, 6.77, 39.63], [-6.56, 1.76, 39.8], [-8.33, 6.47, 39.19], [-2.66, 1.57, 39.15], [-5.49, 8.92, 38.56], [-5.54, 3.99, 38.5], [-11.16, 4.08, 38.57], [-11.14, 8.93, 38.49], [-2.34, 8.94, 38.56], [-8.62, 3.99, 38.51], [-3.08, 4.0, 38.6], [-8.07, 8.98, 38.47], [-2.69, 6.48, 37.93], [-8.34, 1.58, 37.93], [-0.89, 1.84, 37.41], [-10.14, 6.76, 37.41], [-6.54, 6.19, 37.41], [-4.48, 1.32, 37.4], [-0.88, 5.21, 36.4], [-10.15, 0.32, 36.41], [-4.5, 7.74, 36.4], [-6.53, 2.84, 36.41], [-2.7, 3.42, 36.15], [-8.33, 4.64, 36.15], [-2.67, 9.53, 36.15], [-8.35, 8.31, 36.15], [-5.52, 6.47, 36.15], [-5.5, 1.58, 36.15], [-11.17, 1.58, 36.15], [-11.16, 6.48, 36.15], [-10.15, 2.85, 35.9], [-0.87, 7.74, 35.89], [-6.52, 0.31, 35.9], [-4.5, 5.21, 35.9], [-10.13, 6.22, 34.89], [-0.89, 1.3, 34.89], [-4.49, 1.86, 34.89], [-6.54, 6.73, 34.89], [-8.34, 1.58, 34.37], [-2.69, 6.48, 34.37], [-5.49, 4.05, 33.75], [-5.53, 8.9, 33.77], [-11.19, 8.9, 33.75], [-11.14, 4.05, 33.77], [-2.34, 4.02, 33.76], [-8.68, 8.93, 33.76], [-3.03, 8.93, 33.76], [-7.99, 4.02, 33.76], [-2.69, 1.58, 33.16], [-8.34, 6.48, 33.15], [-0.89, 6.73, 32.63], [-10.14, 1.86, 32.63], [-6.54, 1.3, 32.63], [-4.48, 6.22, 32.63], [-0.88, 0.31, 31.62], [-10.15, 5.21, 31.63], [-4.5, 2.85, 31.62], [-6.53, 7.73, 31.63], [-2.7, 8.31, 31.37], [-8.33, 9.53, 31.37], [-2.67, 4.64, 31.37], [-8.35, 3.42, 31.37], [-5.52, 1.58, 31.38], [-5.5, 6.48, 31.37], [-11.17, 6.47, 31.37], [-11.16, 1.58, 31.38], [-10.15, 7.74, 31.12], [-0.87, 2.84, 31.11], [-6.52, 5.21, 31.12], [-4.5, 0.32, 31.12], [-10.13, 1.32, 30.12], [-0.89, 6.19, 30.11], [-4.49, 6.76, 30.11], [-6.54, 1.84, 30.12], [-8.32, 6.48, 29.61], [-2.67, 1.57, 29.65], [-5.5, 8.99, 28.97], [-5.53, 4.01, 29.04], [-11.17, 4.01, 28.97], [-11.17, 8.88, 29.04], [-2.34, 8.93, 28.97], [-8.62, 4.05, 29.02], [-3.01, 4.05, 28.99], [-8.02, 8.87, 29.04], [-2.69, 6.49, 28.36], [-8.35, 1.56, 28.32], [-1.0, 1.88, 27.87], [-10.11, 6.54, 27.79], [-6.55, 6.13, 27.73], [-4.38, 1.51, 27.87], [-0.93, 5.13, 26.73], [-10.3, 0.23, 26.99], [-4.55, 7.8, 26.89], [-6.48, 2.94, 26.88], [-2.75, 3.36, 26.72], [-8.38, 4.56, 26.76], [-2.63, 9.6, 26.59], [-8.34, 8.42, 26.68], [-5.46, 6.47, 26.56], [-5.52, 1.62, 26.68], [-11.16, 1.61, 26.71], [-11.15, 6.36, 26.53], [-10.09, 2.83, 26.68], [-0.86, 7.66, 26.35], [-6.5, 0.31, 26.72], [-4.31, 5.3, 26.34], [-10.16, 6.16, 25.24], [-0.77, 1.42, 25.35], [-4.61, 1.63, 25.32], [-6.37, 6.7, 25.2], [-2.61, 6.5, 24.79], [-5.37, 9.07, 24.54], [-11.12, 9.08, 24.48], [-8.76, 8.87, 24.38], [-3.0, 8.66, 24.34], [-8.31, 6.76, 23.73]], "relaxed_positions_A": [[-5.65, 3.27, 6.66], [-5.65, 0.01, 7.83], [-2.82, 1.64, 9.03], [-5.65, 0.0, 11.33], [-2.83, 1.63, 12.48], [-5.65, 3.26, 13.64], [-2.83, 1.63, 15.94], [-5.65, 3.26, 17.1], [-5.65, 0.0, 18.25], [-5.5, 3.25, 20.51], [-5.74, 0.02, 21.6], [-2.75, 1.35, 23.07], [-8.48, 8.16, 6.66], [-8.48, 4.9, 7.83], [-5.65, 6.53, 9.03], [-8.48, 4.89, 11.33], [-5.65, 6.53, 12.48], [-8.48, 8.16, 13.64], [-5.65, 6.53, 15.94], [-8.48, 8.16, 17.1], [-8.48, 4.89, 18.25], [-8.53, 8.21, 20.45], [-8.39, 4.57, 21.72], [-5.58, 3.96, 24.09], [-0.0, 3.27, 6.66], [-0.0, 0.01, 7.83], [-8.48, 1.64, 9.03], [0.0, 0.0, 11.33], [-8.48, 1.63, 12.48], [0.0, 3.26, 13.64], [-8.48, 1.63, 15.94], [0.0, 3.26, 17.1], [0.0, 0.0, 18.25], [-11.32, 3.34, 20.49], [-11.24, 0.14, 21.56], [-8.39, 1.38, 23.07], [-2.83, 8.16, 6.66], [-2.83, 4.9, 7.83], [-11.3, 6.53, 9.03], [-2.83, 4.89, 11.33], [0.0, 6.53, 12.48], [-2.83, 8.16, 13.64], [0.0, 6.53, 15.94], [-2.83, 8.16, 17.1], [-2.83, 4.89, 18.25], [-2.83, 8.04, 21.11], [-2.71, 4.73, 22.31], [-11.1, 3.78, 24.06], [-8.29, 1.71, 43.74], [-5.52, 4.46, 43.05], [-0.08, 4.28, 42.93], [-2.36, 3.73, 43.2], [-7.75, 3.76, 43.37], [-2.82, 1.63, 42.69], [-0.84, 6.46, 42.1], [-10.32, 1.95, 42.4], [-6.66, 0.95, 42.26], [-4.59, 6.47, 42.14], [-1.1, 0.48, 41.27], [-10.14, 5.19, 40.84], [-4.71, 2.73, 41.57], [-6.59, 7.76, 40.65], [-2.61, 8.26, 40.91], [-8.36, 9.38, 40.79], [-2.73, 4.79, 40.97], [-8.31, 3.56, 40.9], [-5.6, 1.42, 41.09], [-5.5, 6.58, 40.8], [-11.16, 6.49, 40.8], [-11.24, 1.62, 41.05], [-10.23, 7.8, 40.52], [-0.84, 2.96, 40.69], [-6.34, 5.16, 40.63], [-4.39, 0.34, 40.75], [-10.14, 1.27, 39.88], [-0.95, 6.29, 39.58], [-4.35, 6.77, 39.63], [-6.56, 1.76, 39.8], [-8.33, 6.47, 39.19], [-2.66, 1.57, 39.15], [-5.5, 8.92, 38.56], [-5.54, 3.99, 38.5], [-11.17, 4.08, 38.57], [-11.15, 8.93, 38.49], [-2.34, 8.94, 38.56], [-8.62, 3.99, 38.51], [-3.08, 4.0, 38.6], [-8.08, 8.98, 38.47], [-2.69, 6.47, 37.93], [-8.34, 1.58, 37.93], [-0.89, 1.84, 37.41], [-10.14, 6.75, 37.41], [-6.54, 6.19, 37.41], [-4.48, 1.32, 37.4], [-0.88, 5.21, 36.4], [-10.15, 0.32, 36.41], [-4.5, 7.74, 36.4], [-6.53, 2.84, 36.41], [-2.7, 3.42, 36.15], [-8.33, 4.64, 36.15], [-2.67, 9.53, 36.15], [-8.35, 8.31, 36.15], [-5.52, 6.47, 36.15], [-5.51, 1.58, 36.15], [-11.17, 1.58, 36.15], [-11.16, 6.48, 36.15], [-10.15, 2.85, 35.9], [-0.88, 7.74, 35.89], [-6.53, 0.31, 35.9], [-4.5, 5.21, 35.9], [-10.13, 6.21, 34.89], [-0.89, 1.3, 34.89], [-4.49, 1.86, 34.89], [-6.55, 6.73, 34.89], [-8.34, 1.58, 34.37], [-2.69, 6.47, 34.37], [-5.49, 4.05, 33.75], [-5.54, 8.9, 33.77], [-11.19, 8.9, 33.75], [-11.14, 4.05, 33.77], [-2.34, 4.02, 33.76], [-8.69, 8.93, 33.76], [-3.03, 8.93, 33.76], [-7.99, 4.02, 33.76], [-2.69, 1.58, 33.16], [-8.34, 6.48, 33.15], [-0.89, 6.73, 32.63], [-10.14, 1.86, 32.63], [-6.54, 1.3, 32.63], [-4.48, 6.22, 32.63], [-0.88, 0.31, 31.62], [-10.15, 5.21, 31.63], [-4.5, 2.85, 31.62], [-6.53, 7.73, 31.63], [-2.7, 8.31, 31.37], [-8.33, 9.53, 31.37], [-2.67, 4.64, 31.37], [-8.35, 3.42, 31.37], [-5.52, 1.58, 31.38], [-5.51, 6.47, 31.37], [-11.17, 6.47, 31.37], [-11.16, 1.58, 31.38], [-10.15, 7.74, 31.12], [-0.88, 2.84, 31.11], [-6.53, 5.2, 31.12], [-4.5, 0.32, 31.12], [-10.13, 1.32, 30.12], [-0.89, 6.19, 30.11], [-4.49, 6.76, 30.11], [-6.55, 1.84, 30.12], [-8.32, 6.48, 29.61], [-2.67, 1.57, 29.65], [-5.5, 8.99, 28.97], [-5.53, 4.0, 29.03], [-11.18, 4.01, 28.97], [-11.16, 8.88, 29.03], [-2.35, 8.93, 28.98], [-8.62, 4.06, 29.03], [-3.0, 4.05, 28.99], [-8.04, 8.88, 29.04], [-2.7, 6.49, 28.35], [-8.35, 1.56, 28.3], [-0.99, 1.87, 27.88], [-10.12, 6.54, 27.8], [-6.56, 6.15, 27.74], [-4.39, 1.52, 27.88], [-0.94, 5.14, 26.71], [-10.3, 0.24, 26.98], [-4.55, 7.8, 26.88], [-6.48, 2.94, 26.88], [-2.75, 3.35, 26.72], [-8.38, 4.58, 26.76], [-2.64, 9.6, 26.59], [-8.34, 8.42, 26.67], [-5.46, 6.47, 26.56], [-5.52, 1.62, 26.68], [-11.16, 1.61, 26.71], [-11.16, 6.37, 26.53], [-10.09, 2.84, 26.7], [-0.86, 7.67, 26.36], [-6.5, 0.31, 26.73], [-4.32, 5.29, 26.36], [-10.15, 6.18, 25.24], [-0.77, 1.44, 25.36], [-4.6, 1.63, 25.33], [-6.38, 6.71, 25.21], [-2.63, 6.5, 24.81], [-5.37, 9.08, 24.53], [-11.11, 9.09, 24.48], [-8.75, 8.88, 24.37], [-3.01, 8.67, 24.35], [-8.31, 6.77, 23.7]], "largest_force_eV_per_A": 0.047}, "notes_on_the_results": {"warnings": ["Alone, the slab of Sr₃SiO₅ has states deep in its gap, as a face that isn't fully reconstructed does. Its bare levels, the dipole and the work may therefore be far from a real surface's, and so may the line-up where the crystals hardly bond.", "The joined cell has rearranged, moving an atom of Rb in Rb₂Se by 3.0 Å, and another search could end elsewhere."]}, "run_times": ["structure search with the learned potential PET-MAD and D3 (192 atoms): 768 s on 16 vCPUs (AMD EPYC).", "r²SCAN+rVV10 potentials and edges of a bulk crystal in our DFT code, 2 runs (3 to 36 atoms): 5 to 10 s each on 16 vCPUs (AMD EPYC).", "HSE06 band edges of a bulk crystal in our DFT code (3 atoms): 5 s on 16 vCPUs (AMD EPYC).", "HSE06 band edges of a bulk crystal in our DFT code (36 atoms): 8 s on 60 vCPUs (AMD EPYC).", "r²SCAN+rVV10 relaxation of a slab in our DFT code, 3 runs (48 to 192 atoms): 43 to 446 s each on 16 vCPUs (Intel Xeon).", "r²SCAN+rVV10 single point of a slab in our DFT code, 3 runs (48 to 192 atoms): 32 to 219 s each on 16 vCPUs (Intel Xeon)."]}